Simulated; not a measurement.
{"series": "Wet etching by H₃PO₄ with H₃O⁺, with 3 further water molecules: Si(OSiH₃)–OSiH₃, with OH or F on the centre", "what_changes": "the number of F groups on the centre", "about": "These values are gathered from the members' own records, and the series may have further members that aren't given here. A pair of members is compared in the methods that have both. The methods disagree on it if two put it in opposite orders, each by more than any stated margin, and it's otherwise too close to tell if one is within that margin. Signs are counted likewise. A percentage is null where the mean size is within the margin. Agreement between methods doesn't show that they're right.", "quantities": [{"quantity": "the free-energy barrier at 25 °C, in kJ/mol, as the largest rise from the separate reactants, their complex or an intermediate", "methods_and_checks": ["Each cluster is a free molecule, whose name gives the bond that breaks after a dash, or as atoms 1 and 2 of its SMILES, and one step's rate isn't a film's etch rate. The functionals' values are def2-TZVPD single points by PySCF 2.15.1, in SMD water unless another continuum is named, on B3LYP-D4's structures, which a learned potential proposed, and with B3LYP-D4's vibrations. Any CCSD(T) is Psi4 1.11's DLPNO, with MP2's correction to the basis limit and ωB97M-V's solvation. The separate reactants are the cluster alone, and the etchant with its waters, each at 1 mol/L but for water, which is pure. Every method's barrier is along the path whose top is the lowest found by ωB97M-V, though it may start from a minimum beside that path, and every method's highest free energy is on that same path, which needn't be the lowest by the other methods. These calculations missed their check against measurements. ωB97M-V's barriers are 13 kJ/mol (17%) off on average for molecules in water, and order 49 of 53 clearly different pairs rightly, but its differences are about as far off as the measured ones are large. Against films' etch rates it's 27 kJ/mol (30%) off for Si, Ge and their compounds, and 44 (54%) too low for metals' oxides. It orders only 24 of 35 clear pairs of films rightly, and wrongly makes nitride faster than silica in dilute HF, and Ge slower than Si in H₂O₂.", "The etchant's parts start together, and the cost of bringing them together from a dilute bath is left out."], "members": [{"member": "Si(OSiH₃)(OH)₂–OSiH₃", "note": "Associative. Its zero leaves out the coming together of H₃PO₄ and H₃O⁺ from a dilute bath, whose free energy is +10 kJ/mol by ωB97M-V at 1 mol/L, from three waters round each.", "ωB97M-V": 79.0, "PBE0-D3(BJ)": 75.9, "r²SCAN-D4": 77.4, "LC-ωPBE-D3(BJ)": 81.2, "ωB97M-V in C-PCM": 90.9}, {"member": "Si(OSiH₃)(OH)F–OSiH₃", "note": "Associative. Its zero leaves out the coming together of H₃PO₄ and H₃O⁺ from a dilute bath, whose free energy is +10 kJ/mol by ωB97M-V at 1 mol/L, from three waters round each.", "ωB97M-V": 74.9, "PBE0-D3(BJ)": 71.6, "r²SCAN-D4": 70.6, "LC-ωPBE-D3(BJ)": 77.0, "ωB97M-V in C-PCM": 96.9}, {"member": "Si(OSiH₃)F₂–OSiH₃", "note": "Associative. Its zero leaves out the coming together of H₃PO₄ and H₃O⁺ from a dilute bath, whose free energy is +10 kJ/mol by ωB97M-V at 1 mol/L, from three waters round each.", "ωB97M-V": 75.6, "PBE0-D3(BJ)": 75.6, "r²SCAN-D4": 74.2, "LC-ωPBE-D3(BJ)": 79.1, "ωB97M-V in C-PCM": 103.5}], "agreement": {"margin": 4.0, "all methods": {"on_each_member's_sign": {"agree": 3, "disagree": 0}, "on_each_pair's_order": {"agree": 0, "disagree": 1, "too_close_to_tell": 2}}, "PBE0-D3(BJ) against ωB97M-V": {"on_each_member's_sign": {"agree": 3, "disagree": 0}, "on_each_pair's_order": {"agree": 1, "disagree": 0, "too_close_to_tell": 2}, "mean_difference": -2.13, "mean_absolute_difference_as_percent_of_the_mean_size": 2.8, "mean_absolute_difference_in_changes_between_members_as_percent_of_their_mean_size": null}, "r²SCAN-D4 against ωB97M-V": {"on_each_member's_sign": {"agree": 3, "disagree": 0}, "on_each_pair's_order": {"agree": 1, "disagree": 0, "too_close_to_tell": 2}, "mean_difference": -2.43, "mean_absolute_difference_as_percent_of_the_mean_size": 3.2, "mean_absolute_difference_in_changes_between_members_as_percent_of_their_mean_size": null}, "LC-ωPBE-D3(BJ) against ωB97M-V": {"on_each_member's_sign": {"agree": 3, "disagree": 0}, "on_each_pair's_order": {"agree": 1, "disagree": 0, "too_close_to_tell": 2}, "mean_difference": 2.6, "mean_absolute_difference_as_percent_of_the_mean_size": 3.4, "mean_absolute_difference_in_changes_between_members_as_percent_of_their_mean_size": null}, "ωB97M-V in C-PCM against ωB97M-V": {"on_each_member's_sign": {"agree": 3, "disagree": 0}, "on_each_pair's_order": {"agree": 0, "disagree": 1, "too_close_to_tell": 2}, "mean_difference": 20.6, "mean_absolute_difference_as_percent_of_the_mean_size": 26.9, "mean_absolute_difference_in_changes_between_members_as_percent_of_their_mean_size": null}}}, {"quantity": "the path's highest free energy above the separate reactants at 25 °C, in kJ/mol", "methods_and_checks": ["Each cluster is a free molecule, whose name gives the bond that breaks after a dash, or as atoms 1 and 2 of its SMILES, and one step's rate isn't a film's etch rate. The functionals' values are def2-TZVPD single points by PySCF 2.15.1, in SMD water unless another continuum is named, on B3LYP-D4's structures, which a learned potential proposed, and with B3LYP-D4's vibrations. Any CCSD(T) is Psi4 1.11's DLPNO, with MP2's correction to the basis limit and ωB97M-V's solvation. The separate reactants are the cluster alone, and the etchant with its waters, each at 1 mol/L but for water, which is pure. Every method's barrier is along the path whose top is the lowest found by ωB97M-V, though it may start from a minimum beside that path, and every method's highest free energy is on that same path, which needn't be the lowest by the other methods. These calculations missed their check against measurements. ωB97M-V's barriers are 13 kJ/mol (17%) off on average for molecules in water, and order 49 of 53 clearly different pairs rightly, but its differences are about as far off as the measured ones are large. Against films' etch rates it's 27 kJ/mol (30%) off for Si, Ge and their compounds, and 44 (54%) too low for metals' oxides. It orders only 24 of 35 clear pairs of films rightly, and wrongly makes nitride faster than silica in dilute HF, and Ge slower than Si in H₂O₂.", "The etchant's parts start together, and the cost of bringing them together from a dilute bath is left out."], "members": [{"member": "Si(OSiH₃)(OH)₂–OSiH₃", "ωB97M-V": 79.0, "PBE0-D3(BJ)": 75.9, "r²SCAN-D4": 77.4, "LC-ωPBE-D3(BJ)": 81.2, "ωB97M-V in C-PCM": 90.9}, {"member": "Si(OSiH₃)(OH)F–OSiH₃", "ωB97M-V": 74.9, "PBE0-D3(BJ)": 71.6, "r²SCAN-D4": 70.6, "LC-ωPBE-D3(BJ)": 77.0, "ωB97M-V in C-PCM": 96.9}, {"member": "Si(OSiH₃)F₂–OSiH₃", "ωB97M-V": 75.6, "PBE0-D3(BJ)": 75.6, "r²SCAN-D4": 74.2, "LC-ωPBE-D3(BJ)": 79.1, "ωB97M-V in C-PCM": 103.5}], "agreement": {"margin": 4.0, "all methods": {"on_each_member's_sign": {"agree": 3, "disagree": 0}, "on_each_pair's_order": {"agree": 0, "disagree": 1, "too_close_to_tell": 2}}, "PBE0-D3(BJ) against ωB97M-V": {"on_each_member's_sign": {"agree": 3, "disagree": 0}, "on_each_pair's_order": {"agree": 1, "disagree": 0, "too_close_to_tell": 2}, "mean_difference": -2.13, "mean_absolute_difference_as_percent_of_the_mean_size": 2.8, "mean_absolute_difference_in_changes_between_members_as_percent_of_their_mean_size": null}, "r²SCAN-D4 against ωB97M-V": {"on_each_member's_sign": {"agree": 3, "disagree": 0}, "on_each_pair's_order": {"agree": 1, "disagree": 0, "too_close_to_tell": 2}, "mean_difference": -2.43, "mean_absolute_difference_as_percent_of_the_mean_size": 3.2, "mean_absolute_difference_in_changes_between_members_as_percent_of_their_mean_size": null}, "LC-ωPBE-D3(BJ) against ωB97M-V": {"on_each_member's_sign": {"agree": 3, "disagree": 0}, "on_each_pair's_order": {"agree": 1, "disagree": 0, "too_close_to_tell": 2}, "mean_difference": 2.6, "mean_absolute_difference_as_percent_of_the_mean_size": 3.4, "mean_absolute_difference_in_changes_between_members_as_percent_of_their_mean_size": null}, "ωB97M-V in C-PCM against ωB97M-V": {"on_each_member's_sign": {"agree": 3, "disagree": 0}, "on_each_pair's_order": {"agree": 0, "disagree": 1, "too_close_to_tell": 2}, "mean_difference": 20.6, "mean_absolute_difference_as_percent_of_the_mean_size": 26.9, "mean_absolute_difference_in_changes_between_members_as_percent_of_their_mean_size": null}}}]}